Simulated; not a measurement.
{"material": "Ima2 Ba₂In₂O₅(100) on Fd-3m Si(100)", "family": "junctions of semiconductors and insulators", "design": {"substrate": "Si", "film": "Ba2In2O5", "fit": 1}, "method": "One abrupt interface between two stoichiometric slabs in vacuum, at 0 K, with the film strained to the substrate. Indices are on the axes of each space group's standard setting. Each crystal was relaxed beforehand in r²SCAN+rVV10 in VASP. The learned potential PET-MAD ranked its faces and endings, and with D3 chose the arrangement, and but for magnetic metals and some other magnets set the film's thinning and inner displacements and each slab's far face, which DFT holds as they are. r²SCAN+rVV10 in our DFT code (PAW, 480 eV, dipole correction) relaxed up to 6 Å on each side of the interface, and the same atoms of each slab alone, for up to three pairs of endings. The values are those of the pair with the highest work of separation less the cost of its two cuts, which is the potential's less what the bare slabs gain in DFT. Band edges are those of the unstrained bulk crystals in HSE06, plus any spin–orbit shift from r²SCAN in VASP, lined up by the atoms' potentials in each slab's middle, and followed to the interface along any field there.", "check_against_measurements": {"summary": "The valence offsets were compared with published measurements on 103 pairs, whatever face was measured, and the conduction offsets on 40, many of them derived from measured gaps. They were 0.91 and 0.93 eV off (root mean square). Half of the valence offsets were within 0.38 eV, but 19 missed by over 1 eV, and the worst by 3.9 eV. Sorted afterwards, those with a face that is said to be made neutral by a partly filled plane, or with a warning of a field, did no better than predicting no change, and those with a gap of over 6 eV were about 1.2 eV off. The work and the dipole are unchecked. About a fifth of the library was added after this comparison: most of its magnets, ordered alloys and semimetals, every crystal of over 24 atoms, and those with Pr, Nd or a noble gas.", "properties": {"valence offset": {"bar": "missed, with a mean error in a change of 0.92 eV, against a bar of 0.35 and 1.76 for predicting no change", "least_change_taken_as_resolved": "0.95 eV"}, "conduction offset": {"bar": "missed, with a mean error in a change of 0.70 eV, against a bar of 0.35 and 1.42 for predicting no change", "least_change_taken_as_resolved": "0.95 eV"}}}, "known_limit": "Our DFT code often warns that a k-mesh, which is shifted off Γ, lacks the crystal's symmetry. For 107 bulk crystals with that warning, the HSE06 gaps were within 0.1 eV of VASP's. Its effect on the slabs is untested.", "warnings": ["Nothing tests how far the two crystals would react in time, or whether this interface could be grown. Other faces, endings or oxygen contents can give very different values."], "caution": "Some of these results are doubtful; see the notes after them.", "substrate": {"formula": "Si", "space_group": "Fd-3m", "lattice_lengths_A": [5.431, 5.431, 5.431], "face": "(100)", "cells_in_the_ending": 1, "outer_planes_before_relaxing": "Si, Si at 1.4 Å, Si at 2.7 Å", "hse06_gap_eV": 1.12, "r2scan_rvv10_gap_without_spin_orbit_coupling_eV": 0.72, "spin_orbit_coupling_included": false, "bare_ionisation_energy_eV": 5.26, "bare_electron_affinity_eV": 4.14}, "film": {"formula": "Ba2In2O5", "space_group": "Ima2", "lattice_lengths_A": [16.691, 6.109, 5.96], "face": "(100)", "cells_in_the_ending": 1, "outer_planes_before_relaxing": "InO, O₂ at 1.9 Å, Ba₂ at 2.4 Å (the cut goes through a plane of In₂O₂, and leaves it partly filled, with InO)", "on_the_relaxed_bare_face": "each element's outermost atom lies at a depth of 0.0 Å for O, 0.1 Å for In and 2.3 Å for Ba", "note": "The lattice lengths are the unstrained crystal's, and the bare levels the strained film's.", "hse06_gap_eV": 2.18, "r2scan_rvv10_gap_without_spin_orbit_coupling_eV": 1.34, "spin_orbit_coupling_included": true, "bare_ionisation_energy_eV": 5.7, "bare_electron_affinity_eV": 3.52}, "fit": "2 cells of Ba₂In₂O₅(100) on 5 of Si(100), with [01-1] along [01-3], in 73.7 Å² and 203 atoms; the film is strained by +1.9% and −0.6% in the plane and −0.3% along its normal", "values": {"valence_offset_eV": -1.66, "conduction_offset_eV": -0.59, "work_of_separation_J_per_m2": 2.71, "shortest_distance_across_A": 1.65, "interface_dipole_eV": -1.22, "alignment": "staggered (type II), with the lower conduction edge in Ba₂In₂O₅ and the higher valence edge in Si"}, "standard_errors": {"valence_offset_eV": 0.12, "conduction_offset_eV": 0.12, "interface_dipole_eV": 0.12}, "definitions": {"valence_offset_eV": "The film's valence edge less the substrate's.", "conduction_offset_eV": "The film's conduction edge less the substrate's.", "work_of_separation_J_per_m2": "The energy to part the interface into two relaxed slabs, with the film still strained.", "shortest_distance_across_A": "The shortest distance between an atom of the substrate and one of the film.", "interface_dipole_eV": "How far joining raises the film's levels against the substrate's, from where a common vacuum level puts them.", "standard_errors": "Rough allowances for tied endings, a field in a slab, charge in r²SCAN's bands or a semimetal's gap on the k-mesh. They aren't statistical, and leave out the method's own error."}, "search": ["the learned potential PET-MAD, with D3's dispersion, relaxed 32 placings, and has a work of separation of 2.74 J/m² for this one", "Si ends, before relaxing and in one cell of its face, in Si, Si at 1.4 Å, Si at 2.7 Å", "Ba₂In₂O₅ ends, before relaxing and in one cell of its face, in InO, O₂ at 1.9 Å, Ba₂ at 2.4 Å (the cut goes through a plane of In₂O₂, and leaves it partly filled, with InO)", "the far face of Si, away from the interface, is capped with hydrogen, which the count of atoms includes"], "other_endings": [], "bonding": "shortest distance across 1.65 Å (O–Si, the film's atom first); contacts within 1.17 times their covalent radii and 0.7 Å of both atoms' shortest: O–Si 4.1 per nm² at 1.65–1.66 Å, In–Si 4.1 per nm² at 2.53–2.72 Å", "structure": {"cell_A": [[3.84, 7.681, 0.0], [-7.681, 3.84, 0.0], [0.0, 0.0, 64.0]], "symbols": "Si Si Si Si Si Si Si Si Si Si Si Si Si Si Si Si Si H H Si Si Si Si Si Si Si Si Si Si Si Si Si Si Si Si Si H H Si Si Si Si Si Si Si Si Si Si Si Si Si Si Si Si Si H H Si Si Si Si Si Si Si Si Si Si Si Si Si Si Si Si Si H H Si Si Si Si Si Si Si Si Si Si Si Si Si Si Si Si Si H H In O O O Ba Ba O O In In O O Ba Ba O O In In O O O O Ba Ba O O In In O O Ba Ba O O In In O O O O Ba Ba O O In In O O Ba Ba O O In O In O O O Ba Ba O O In In O O Ba Ba O O In In O O O O Ba Ba O O In In O O Ba Ba O O In In O O O O Ba Ba O O In In O O Ba Ba O O In O", "substrate_atoms": 95, "positions_from_the_learned_potential_A": [[-1.92, 6.06, 8.5], [-3.84, 5.74, 9.79], [-3.84, 3.82, 11.15], [-1.92, 3.84, 12.5], [-1.92, 5.76, 13.86], [-3.84, 5.76, 15.21], [-3.84, 3.84, 16.57], [-1.92, 3.84, 17.93], [-1.92, 5.76, 19.29], [-3.84, 5.76, 20.65], [-3.84, 3.84, 22.0], [-1.92, 3.84, 23.36], [-1.92, 5.76, 24.72], [-3.82, 5.69, 26.09], [-3.77, 3.7, 27.44], [-2.0, 3.65, 29.04], [-2.5, 5.78, 29.98], [-1.93, 7.53, 8.27], [-1.92, 5.5, 7.12], [-1.92, 9.9, 8.5], [-3.84, 9.58, 9.79], [-3.84, 7.66, 11.15], [-1.92, 7.68, 12.5], [-1.92, 9.6, 13.86], [-3.84, 9.6, 15.21], [-3.84, 7.68, 16.57], [-1.92, 7.68, 17.93], [-1.92, 9.6, 19.29], [-3.84, 9.6, 20.65], [-3.84, 7.68, 22.0], [-1.92, 7.68, 23.36], [-1.92, 9.6, 24.72], [-3.84, 9.64, 26.03], [-3.85, 7.7, 27.32], [-2.06, 7.8, 28.84], [-2.77, 9.76, 30.15], [-5.77, 3.69, 8.27], [-1.92, 9.34, 7.12], [-5.76, 6.06, 8.5], [-0.0, 1.9, 9.79], [-3.84, 11.5, 11.15], [-5.76, 3.84, 12.5], [-5.76, 5.76, 13.86], [0.0, 1.92, 15.21], [0.0, 0.0, 16.57], [-5.76, 3.84, 17.93], [-5.76, 5.76, 19.29], [0.0, 1.92, 20.65], [-7.68, 3.84, 22.0], [-5.76, 3.84, 23.36], [-5.76, 5.76, 24.72], [-0.0, 2.02, 26.04], [0.02, 0.1, 27.3], [-5.77, 3.8, 28.65], [-4.95, 5.73, 29.88], [-5.77, 7.53, 8.27], [-5.76, 5.5, 7.12], [1.92, 6.06, 8.5], [-0.0, 5.74, 9.79], [0.0, 3.82, 11.15], [1.92, 3.84, 12.5], [1.92, 5.76, 13.86], [0.0, 5.76, 15.21], [-0.0, 3.84, 16.57], [1.92, 3.84, 17.93], [1.92, 5.76, 19.29], [0.0, 5.76, 20.65], [0.0, 3.84, 22.0], [-5.76, 7.68, 23.36], [1.92, 5.76, 24.72], [-0.03, 5.74, 26.17], [-0.07, 3.81, 27.59], [-5.69, 7.65, 28.77], [2.45, 5.78, 29.92], [1.91, 7.53, 8.27], [1.92, 5.5, 7.12], [-1.92, 2.22, 8.5], [-0.0, 9.58, 9.79], [0.0, 7.66, 11.15], [1.92, 7.68, 12.5], [-1.92, 1.92, 13.86], [-3.84, 1.92, 15.21], [-0.0, 7.68, 16.57], [1.92, 7.68, 17.93], [-1.92, 1.92, 19.29], [-3.84, 1.92, 20.65], [0.0, 7.68, 22.0], [1.92, 7.68, 23.36], [-1.92, 1.92, 24.72], [0.0, 9.53, 26.05], [-0.05, 7.7, 27.53], [2.01, 7.7, 28.7], [-1.91, 1.52, 30.54], [-1.93, 3.69, 8.27], [-1.92, 1.66, 7.12], [-5.31, 4.52, 56.45], [-3.6, 5.23, 56.88], [-0.32, 6.07, 54.66], [-1.71, 2.69, 54.38], [0.75, 3.33, 54.06], [-2.81, 5.22, 54.21], [-4.84, 6.21, 52.43], [-3.94, 3.34, 52.38], [-0.04, 6.25, 52.18], [-1.97, 2.4, 52.34], [-1.94, 7.2, 52.15], [-0.96, 4.36, 52.07], [-0.9, 9.14, 50.46], [-2.98, 5.24, 50.46], [-5.51, 4.56, 50.0], [-2.29, 2.45, 50.0], [-3.44, 8.12, 48.11], [-0.32, 5.96, 48.11], [-2.39, 6.3, 48.11], [-0.08, 3.88, 48.11], [-2.29, 2.45, 46.22], [-5.52, 4.56, 46.22], [-2.98, 5.25, 45.76], [-0.9, 9.14, 45.76], [-0.96, 4.33, 44.08], [-1.97, 7.19, 44.08], [-1.95, 2.42, 43.95], [-0.03, 6.26, 43.95], [-3.89, 3.35, 43.82], [-4.8, 6.25, 43.82], [-2.82, 5.3, 42.14], [0.86, 3.32, 42.14], [-1.67, 2.64, 41.68], [-0.37, 6.29, 41.68], [-5.36, 4.28, 39.79], [-4.16, 7.88, 39.79], [-4.31, 2.46, 39.79], [-3.92, 5.8, 39.79], [-0.37, 6.29, 37.9], [-1.68, 2.64, 37.9], [0.86, 3.33, 37.44], [-2.82, 5.3, 37.44], [-4.84, 6.24, 35.79], [-3.84, 3.35, 35.61], [-0.02, 6.26, 35.63], [-1.95, 2.43, 35.76], [-1.93, 7.19, 35.52], [-1.0, 4.3, 35.37], [-1.22, 9.1, 33.66], [-3.05, 5.53, 33.71], [-5.67, 4.31, 33.48], [0.61, 8.71, 31.38], [0.37, 6.48, 31.44], [-1.71, 5.96, 31.41], [0.45, 6.44, 56.45], [2.16, 7.15, 56.88], [-6.08, 4.15, 54.66], [-3.63, 8.46, 54.38], [-1.17, 9.09, 54.06], [2.95, 7.14, 54.21], [0.92, 8.13, 52.43], [1.82, 5.26, 52.38], [-5.8, 4.33, 52.18], [-3.9, 8.16, 52.34], [-0.02, 1.44, 52.15], [-2.88, 10.12, 52.07], [1.02, 3.38, 50.46], [2.79, 7.16, 50.46], [0.25, 6.48, 50.0], [-4.21, 8.21, 50.0], [-1.52, 2.36, 48.11], [-6.08, 4.04, 48.11], [-0.47, 0.54, 48.11], [-2.0, 9.64, 48.11], [-4.21, 8.21, 46.22], [0.24, 6.48, 46.22], [2.78, 7.17, 45.76], [1.02, 3.38, 45.76], [-2.88, 10.09, 44.08], [-0.05, 1.43, 44.08], [-3.87, 8.18, 43.95], [-5.79, 4.34, 43.95], [1.87, 5.27, 43.82], [0.96, 8.17, 43.82], [2.94, 7.22, 42.14], [-1.06, 9.08, 42.14], [-3.59, 8.4, 41.68], [-6.13, 4.37, 41.68], [0.4, 6.2, 39.79], [-2.24, 2.12, 39.79], [1.45, 4.38, 39.79], [1.84, 7.72, 39.79], [-6.13, 4.37, 37.9], [-3.6, 8.4, 37.9], [-1.06, 9.09, 37.44], [2.94, 7.22, 37.44], [0.96, 8.21, 35.63], [1.86, 5.29, 35.85], [-5.79, 4.34, 35.66], [-3.88, 8.18, 35.69], [-0.08, 1.47, 35.42], [-2.88, 10.11, 35.6], [1.11, 3.5, 33.76], [2.88, 7.07, 33.83], [0.34, 6.23, 33.46], [-3.99, 8.15, 33.58], [-6.3, 4.4, 31.54], [-0.6, 1.45, 31.53]], "relaxed_positions_A": [[-1.92, 6.06, 8.5], [-3.84, 5.74, 9.79], [-3.84, 3.82, 11.15], [-1.92, 3.84, 12.5], [-1.92, 5.76, 13.86], [-3.84, 5.76, 15.21], [-3.84, 3.84, 16.57], [-1.92, 3.84, 17.93], [-1.92, 5.76, 19.29], [-3.84, 5.76, 20.65], [-3.84, 3.84, 22.0], [-1.92, 3.84, 23.36], [-1.92, 5.76, 24.72], [-3.82, 5.69, 26.1], [-3.77, 3.69, 27.45], [-1.99, 3.64, 29.05], [-2.49, 5.78, 29.98], [-1.93, 7.53, 8.27], [-1.92, 5.5, 7.12], [-1.92, 9.9, 8.5], [-3.84, 9.58, 9.79], [-3.84, 7.66, 11.15], [-1.92, 7.68, 12.5], [-1.92, 9.6, 13.86], [-3.84, 9.6, 15.21], [-3.84, 7.68, 16.57], [-1.92, 7.68, 17.93], [-1.92, 9.6, 19.29], [-3.84, 9.6, 20.65], [-3.84, 7.68, 22.0], [-1.92, 7.68, 23.36], [-1.92, 9.6, 24.72], [-3.84, 9.65, 26.03], [-3.85, 7.71, 27.32], [-2.07, 7.8, 28.83], [-2.78, 9.76, 30.15], [-5.77, 3.69, 8.27], [-1.92, 9.34, 7.12], [-5.76, 6.06, 8.5], [-0.0, 1.9, 9.79], [-3.84, 11.5, 11.15], [-5.76, 3.84, 12.5], [-5.76, 5.76, 13.86], [0.0, 1.92, 15.21], [0.0, 0.0, 16.57], [-5.76, 3.84, 17.93], [-5.76, 5.76, 19.29], [0.0, 1.92, 20.65], [-7.68, 3.84, 22.0], [-5.76, 3.84, 23.36], [-5.76, 5.76, 24.72], [-0.01, 2.02, 26.04], [0.02, 0.11, 27.3], [-5.77, 3.82, 28.65], [-4.94, 5.74, 29.89], [-5.77, 7.53, 8.27], [-5.76, 5.5, 7.12], [1.92, 6.06, 8.5], [-0.0, 5.74, 9.79], [0.0, 3.82, 11.15], [1.92, 3.84, 12.5], [1.92, 5.76, 13.86], [0.0, 5.76, 15.21], [0.0, 3.84, 16.57], [1.92, 3.84, 17.93], [1.92, 5.76, 19.29], [0.0, 5.76, 20.65], [0.0, 3.84, 22.0], [-5.76, 7.68, 23.36], [1.92, 5.76, 24.72], [-0.03, 5.74, 26.17], [-0.07, 3.8, 27.6], [-5.69, 7.65, 28.77], [2.44, 5.77, 29.93], [1.91, 7.53, 8.27], [1.92, 5.5, 7.12], [-1.92, 2.22, 8.5], [-0.0, 9.58, 9.79], [0.0, 7.66, 11.15], [1.92, 7.68, 12.5], [-1.92, 1.92, 13.86], [-3.84, 1.92, 15.21], [0.0, 7.68, 16.57], [1.92, 7.68, 17.93], [-1.92, 1.92, 19.29], [-3.84, 1.92, 20.65], [0.0, 7.68, 22.0], [1.92, 7.68, 23.36], [-1.92, 1.92, 24.72], [0.01, 9.53, 26.05], [-0.05, 7.71, 27.53], [2.01, 7.7, 28.7], [-1.89, 1.53, 30.52], [-1.93, 3.69, 8.27], [-1.92, 1.66, 7.12], [-5.31, 4.52, 56.44], [-3.6, 5.24, 56.87], [-0.32, 6.08, 54.66], [-1.71, 2.7, 54.38], [0.75, 3.34, 54.05], [-2.81, 5.23, 54.2], [-4.84, 6.22, 52.42], [-3.94, 3.35, 52.37], [-0.04, 6.26, 52.17], [-1.98, 2.41, 52.33], [-1.94, 7.21, 52.14], [-0.97, 4.36, 52.06], [-0.9, 9.15, 50.45], [-2.98, 5.25, 50.45], [-5.52, 4.57, 49.99], [-2.29, 2.46, 49.99], [-3.45, 8.13, 48.1], [-0.32, 5.97, 48.1], [-2.39, 6.31, 48.1], [-0.08, 3.89, 48.1], [-2.29, 2.46, 46.21], [-5.52, 4.56, 46.21], [-2.98, 5.26, 45.75], [-0.9, 9.14, 45.75], [-0.96, 4.34, 44.07], [-1.97, 7.2, 44.07], [-1.95, 2.43, 43.94], [-0.03, 6.27, 43.94], [-3.89, 3.36, 43.81], [-4.8, 6.26, 43.81], [-2.82, 5.31, 42.13], [0.86, 3.33, 42.13], [-1.68, 2.65, 41.67], [-0.37, 6.3, 41.67], [-5.37, 4.28, 39.78], [-4.16, 7.89, 39.78], [-4.31, 2.47, 39.78], [-3.92, 5.81, 39.78], [-0.37, 6.3, 37.89], [-1.68, 2.64, 37.89], [0.86, 3.34, 37.43], [-2.82, 5.3, 37.43], [-4.84, 6.24, 35.79], [-3.85, 3.35, 35.61], [-0.03, 6.27, 35.61], [-1.95, 2.43, 35.75], [-1.93, 7.19, 35.53], [-1.0, 4.3, 35.37], [-1.23, 9.09, 33.66], [-3.05, 5.53, 33.7], [-5.67, 4.32, 33.48], [0.62, 8.72, 31.38], [0.37, 6.5, 31.45], [-1.7, 5.96, 31.42], [0.45, 6.44, 56.44], [2.16, 7.16, 56.87], [-6.08, 4.16, 54.66], [-3.63, 8.46, 54.38], [-1.17, 9.1, 54.05], [2.95, 7.15, 54.2], [0.92, 8.14, 52.42], [1.82, 5.27, 52.37], [-5.8, 4.34, 52.17], [-3.9, 8.17, 52.33], [-0.02, 1.45, 52.14], [-2.89, 10.12, 52.06], [1.02, 3.38, 50.45], [2.78, 7.17, 50.45], [0.24, 6.49, 49.99], [-4.21, 8.22, 49.99], [-1.53, 2.36, 48.1], [-6.08, 4.05, 48.1], [-0.47, 0.55, 48.1], [-2.0, 9.65, 48.1], [-4.21, 8.22, 46.21], [0.24, 6.48, 46.21], [2.78, 7.18, 45.75], [1.02, 3.38, 45.75], [-2.88, 10.1, 44.07], [-0.05, 1.44, 44.07], [-3.87, 8.19, 43.94], [-5.79, 4.35, 43.94], [1.87, 5.28, 43.81], [0.96, 8.18, 43.81], [2.94, 7.23, 42.13], [-1.06, 9.09, 42.13], [-3.6, 8.41, 41.67], [-6.13, 4.38, 41.67], [0.39, 6.21, 39.78], [-2.24, 2.13, 39.78], [1.45, 4.39, 39.78], [1.84, 7.73, 39.78], [-6.13, 4.38, 37.89], [-3.6, 8.4, 37.89], [-1.06, 9.1, 37.43], [2.94, 7.22, 37.43], [0.96, 8.22, 35.63], [1.85, 5.3, 35.85], [-5.79, 4.34, 35.64], [-3.88, 8.18, 35.69], [-0.08, 1.47, 35.43], [-2.88, 10.11, 35.61], [1.11, 3.5, 33.74], [2.88, 7.07, 33.82], [0.34, 6.25, 33.47], [-4.0, 8.16, 33.59], [-6.3, 4.39, 31.54], [-0.61, 1.45, 31.55]], "largest_force_eV_per_A": 0.055}, "notes_on_the_results": {"warnings": ["The slab of Ba₂In₂O₅ carries a field, by which its levels are put 0.81 eV lower at the interface than in its middle. The values are less sure for that.", "Alone, the slab of Ba₂In₂O₅ has states deep in its gap, as a face that isn't fully reconstructed does. Its bare levels, the dipole and the work may therefore be far from a real surface's, and so may the line-up where the crystals hardly bond.", "The joined cell has rearranged, moving an atom of O in Ba₂In₂O₅ by 2.6 Å, and another search could end elsewhere.", "Alone, the slab of Ba₂In₂O₅ has rearranged, moving an atom of In by 3.4 Å. Its bare levels are that slab's, and the work is measured against it."]}, "run_times": ["structure search with the learned potential PET-MAD and D3 (203 atoms): 735 s on 16 vCPUs (AMD EPYC).", "r²SCAN+rVV10 potentials and edges of a bulk crystal in our DFT code, 2 runs (2 to 18 atoms): 5 to 17 s each on 16 vCPUs (AMD EPYC, Intel Xeon).", "HSE06 band edges of a bulk crystal in our DFT code (2 atoms): 6 s on 16 vCPUs (Intel Xeon).", "HSE06 band edges of a bulk crystal in our DFT code (18 atoms): 14 s on 60 vCPUs (AMD EPYC).", "r²SCAN+rVV10 relaxation of a slab in our DFT code, 3 runs (95 to 203 atoms): 100 to 481 s each on 16 vCPUs (AMD EPYC, Intel Xeon).", "r²SCAN+rVV10 single point of a slab in our DFT code (203 atoms): 312 s on 60 vCPUs (AMD EPYC).", "r²SCAN+rVV10 single point of a slab in our DFT code, 2 runs (95 to 108 atoms): 44 to 159 s each on 16 vCPUs (AMD EPYC)."]}